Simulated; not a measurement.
{"solid": "RhBr3", "about": "A crystal that was tested as a rival to conductors in their atomic layer deposition. It may be unstable, or no solid at these temperatures. It was relaxed from a database's structure, with no shaking. No other forms were searched, so this needn't be the lowest or the usual one.", "method": "Plane-wave PAW DFT, with no Hubbard U or spin–orbit coupling. rev-vdW-DF2 made the structures, and the other functionals are single points on those. Each energy had a search for lower electronic states, and is extrapolated to no smearing. optB88-vdW is close kin to rev-vdW-DF2, so their agreement shows little, and RPBE has no dispersion, which leaves layered and molecular crystals strained or unbound. Every functional's thermal terms come from rev-vdW-DF2's harmonic phonons (by phonopy), at a fixed volume, with no electronic, magnetic or configurational entropy. Melting, sublimation and other changes of phase are ignored.", "lab_check": "This sort of solid hasn't been checked against measurements here.", "formation_in_eV_an_atom": {"from": "solid Rh and Br₂ as an ideal gas at 1 bar", "static_energy": {"rev-vdW-DF2": -0.665, "r²SCAN+rVV10": -0.797, "optB88-vdW": -0.732, "RPBE": -0.397}, "agreement_on_that": "The methods agree on the sign, and range over 0.40 eV an atom, or 62% of their mean.", "enthalpy_at_298_K": {"rev-vdW-DF2": -0.649, "r²SCAN+rVV10": -0.781, "optB88-vdW": -0.717, "RPBE": -0.381}, "free_energy_at_200_°C": {"rev-vdW-DF2": -0.345, "r²SCAN+rVV10": -0.477, "optB88-vdW": -0.412, "RPBE": -0.077}, "free_energy_at_300_°C": {"rev-vdW-DF2": -0.283, "r²SCAN+rVV10": -0.415, "optB88-vdW": -0.35, "RPBE": -0.015}, "free_energy_at_400_°C": {"rev-vdW-DF2": -0.221, "r²SCAN+rVV10": -0.353, "optB88-vdW": -0.289, "RPBE": 0.047}}, "in_rev-vdW-DF2": {"space_group": "C2/m (12)", "volume_in_Å³_an_atom": 26.38, "shortest_distances_in_Å": {"Br–Br": 3.393, "Br–Rh": 2.494}, "structure": {"cell": {"a_Å": 6.34, "b_Å": 6.34, "c_Å": 6.372, "alpha": 98.835, "beta": 98.835, "gamma": 120.019}, "fractional_positions": "Rh 0.8334 0.1666 0.0000; Rh 0.1666 0.8334 0.0000; Br 0.7781 0.7781 0.7668; Br 0.2219 0.2219 0.2332; Br 0.5711 0.9208 0.2313; Br 0.0792 0.4289 0.7687; Br 0.4289 0.0792 0.7687; Br 0.9208 0.5711 0.2313"}, "phonons": {"atoms_in_the_supercell": 24, "highest_in_cm⁻¹_with_no_LO–TO_splitting": 251, "zero_point_energy_in_eV_an_atom": 0.027, "entropy_at_298_K_in_J/K_a_mole_of_formula_units": 150.1}}, "Kohn–Sham_gap_in_eV_on_the_k-mesh,_which_can_miss_the_band_edges_or_a_crossing": {"rev-vdW-DF2": 1.09, "r²SCAN+rVV10": 1.43, "optB88-vdW": 1.12, "RPBE": 1.17}, "doubts": ["Some of these results are doubtful; see the notes after them."], "notes_on_the_results": {"doubts": ["0.5% of its modes are imaginary, down to 40i cm⁻¹, so either this structure would distort or the supercell or its k-mesh is too small. They count as 50 cm⁻¹, which makes its entropy doubtful."]}, "run_times": ["rev-vdW-DF2 relaxation of a crystal (8 atoms): 10 s on 16 vCPUs (AMD EPYC).", "rev-vdW-DF2 single point, with a search for lower electronic states (8 atoms): 10 s on 16 vCPUs (AMD EPYC).", "r²SCAN+rVV10 single point, with a search for lower electronic states (8 atoms): 22 s on 16 vCPUs (AMD EPYC).", "optB88-vdW single point, with a search for lower electronic states (8 atoms): 10 s on 16 vCPUs (AMD EPYC).", "RPBE single point, with a search for lower electronic states (8 atoms): 7 s on 16 vCPUs (AMD EPYC).", "rev-vdW-DF2 forces for phonopy's finite displacements, in the DFT code (24 atoms): 35 s on 16 vCPUs (AMD EPYC)."]}